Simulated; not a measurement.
{"series": "Ordered monolayers: R–OH → RO* + H*; bare rutile GeO₂(110); 3.74 molecules per nm²", "what_changes": "the tail", "about": "These values are gathered from the members' own records, and the series may have further members that aren't given here. A pair of members is compared in the methods that have both. The methods disagree on it if two put it in opposite orders, each by more than any stated margin, and it's otherwise too close to tell if one is within that margin. Signs are counted likewise. A percentage is null where the mean size is within the margin. Agreement between methods doesn't show that they're right.", "quantities": [{"quantity": "the energy of the equation, per molecule, in eV", "methods_and_checks": ["Plane-wave PAW DFT in VASP 6.6.1, at 0 K with no vibrations. rev-vdW-DF2 relaxed the structures, and r²SCAN+rVV10, optB88-vdW and BEEF-vdW are single points on those. These calculations missed our marks against measured monolayers, as their changes of work function are off by 69 to 87%, mostly too negative, and their energies are unchecked. A second, harder search of 55 random layers found a packing over 0.1 eV lower for 3 of them, by up to 0.3 eV (16%). It moved their changes of work function, which depend strongly on the packing, by about 0.14 eV (12%) on average, and by up to 1.6 eV."], "members": [{"member": "R = butyl", "note": "Protons moved as it relaxed. In each cell the molecules have given 1 to the face, where by the equation they give 2. The values are of the relaxed structure.", "rev-vdW-DF2": -1.72, "r²SCAN+rVV10": -1.93, "optB88-vdW": -1.91, "BEEF-vdW": -1.27}, {"member": "R = phenyl", "rev-vdW-DF2": -1.49, "r²SCAN+rVV10": -1.7, "optB88-vdW": -1.68}, {"member": "R = octyl", "note": "Protons moved as it relaxed. In each cell the molecules have given 1 to the face, where by the equation they give 2. The values are of the relaxed structure.", "rev-vdW-DF2": -2.03, "r²SCAN+rVV10": -2.23, "optB88-vdW": -2.35, "BEEF-vdW": -1.56}, {"member": "R = 1H,1H,2H,2H-perfluorodecyl", "note": "Protons moved as it relaxed. In each cell the molecules have given 1 to the face, where by the equation they give 2. The values are of the relaxed structure.", "rev-vdW-DF2": -2.07, "r²SCAN+rVV10": -2.42, "optB88-vdW": -2.64, "BEEF-vdW": -1.87}, {"member": "R = dodecyl", "note": "Protons moved as it relaxed. In each cell the molecules have given 1 to the face, where by the equation they give 2. The values are of the relaxed structure.", "rev-vdW-DF2": -2.38, "r²SCAN+rVV10": -2.59, "optB88-vdW": -2.84, "BEEF-vdW": -1.88}, {"member": "R = octadecyl", "note": "Protons moved as it relaxed. In each cell the molecules have given 1 to the face, where by the equation they give 2. The values are of the relaxed structure.", "rev-vdW-DF2": -2.9, "r²SCAN+rVV10": -3.12, "optB88-vdW": -3.56, "BEEF-vdW": -2.31}]}, {"quantity": "the change of work function, in eV", "methods_and_checks": ["Plane-wave PAW DFT in VASP 6.6.1, at 0 K with no vibrations. rev-vdW-DF2 relaxed the structures, and r²SCAN+rVV10, optB88-vdW and BEEF-vdW are single points on those. These calculations missed our marks against measured monolayers, as their changes of work function are off by 69 to 87%, mostly too negative, and their energies are unchecked. A second, harder search of 55 random layers found a packing over 0.1 eV lower for 3 of them, by up to 0.3 eV (16%). It moved their changes of work function, which depend strongly on the packing, by about 0.14 eV (12%) on average, and by up to 1.6 eV."], "members": [{"member": "R = butyl", "note": "Protons moved as it relaxed. In each cell the molecules have given 1 to the face, where by the equation they give 2. The values are of the relaxed structure.", "rev-vdW-DF2": -2.28, "r²SCAN+rVV10": -2.33, "optB88-vdW": -2.29, "BEEF-vdW": -2.25}, {"member": "R = phenyl", "rev-vdW-DF2": -1.35, "r²SCAN+rVV10": -1.35, "optB88-vdW": -1.35, "BEEF-vdW": -1.28}, {"member": "R = octyl", "note": "Protons moved as it relaxed. In each cell the molecules have given 1 to the face, where by the equation they give 2. The values are of the relaxed structure.", "rev-vdW-DF2": -2.32, "r²SCAN+rVV10": -2.37, "optB88-vdW": -2.32, "BEEF-vdW": -2.28}, {"member": "R = 1H,1H,2H,2H-perfluorodecyl", "note": "Protons moved as it relaxed. In each cell the molecules have given 1 to the face, where by the equation they give 2. The values are of the relaxed structure.", "rev-vdW-DF2": -0.79, "r²SCAN+rVV10": -0.81, "optB88-vdW": -0.78, "BEEF-vdW": -0.73}, {"member": "R = dodecyl", "note": "Protons moved as it relaxed. In each cell the molecules have given 1 to the face, where by the equation they give 2. The values are of the relaxed structure.", "rev-vdW-DF2": -2.29, "r²SCAN+rVV10": -2.34, "optB88-vdW": -2.29, "BEEF-vdW": -2.25}, {"member": "R = octadecyl", "note": "Protons moved as it relaxed. In each cell the molecules have given 1 to the face, where by the equation they give 2. The values are of the relaxed structure.", "rev-vdW-DF2": -2.28, "r²SCAN+rVV10": -2.33, "optB88-vdW": -2.29, "BEEF-vdW": -2.25}], "agreement": {"margin": 0.3, "all methods": {"on_each_member's_sign": {"agree": 6, "disagree": 0}, "on_each_pair's_order": {"agree": 9, "disagree": 0, "too_close_to_tell": 6}}, "r²SCAN+rVV10 against rev-vdW-DF2": {"on_each_member's_sign": {"agree": 6, "disagree": 0}, "on_each_pair's_order": {"agree": 9, "disagree": 0, "too_close_to_tell": 6}, "mean_difference": -0.0367, "mean_absolute_difference_as_percent_of_the_mean_size": 1.9, "mean_absolute_difference_in_changes_between_members_as_percent_of_their_mean_size": 3.2}, "optB88-vdW against rev-vdW-DF2": {"on_each_member's_sign": {"agree": 6, "disagree": 0}, "on_each_pair's_order": {"agree": 9, "disagree": 0, "too_close_to_tell": 6}, "mean_difference": -0.00167, "mean_absolute_difference_as_percent_of_the_mean_size": 0.3, "mean_absolute_difference_in_changes_between_members_as_percent_of_their_mean_size": 1.2}, "BEEF-vdW against rev-vdW-DF2": {"on_each_member's_sign": {"agree": 6, "disagree": 0}, "on_each_pair's_order": {"agree": 9, "disagree": 0, "too_close_to_tell": 6}, "mean_difference": 0.045, "mean_absolute_difference_as_percent_of_the_mean_size": 2.4, "mean_absolute_difference_in_changes_between_members_as_percent_of_their_mean_size": 2.8}}}]}